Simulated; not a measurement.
{"material": "R-3m SnSb₂Te₄(0001) on Fm-3m GeTe(111)", "family": "junctions of semiconductors and insulators", "design": {"substrate": "GeTe Fm-3m", "film": "SnSb2Te4", "fit": 1}, "method": "One abrupt interface between two stoichiometric slabs in vacuum, at 0 K, with the film strained to the substrate. Indices are on the axes of each space group's standard setting. Each crystal was relaxed beforehand in r²SCAN+rVV10 in VASP. The learned potential PET-MAD ranked its faces and endings, and with D3 chose the arrangement, and but for magnetic metals and some other magnets set the film's thinning and inner displacements and each slab's far face, which DFT holds as they are. r²SCAN+rVV10 in our DFT code (PAW, 480 eV, dipole correction) relaxed up to 6 Å on each side of the interface, and the same atoms of each slab alone, for up to three pairs of endings. The values are those of the pair with the highest work of separation less the cost of its two cuts, which is the potential's less what the bare slabs gain in DFT. Band edges are those of the unstrained bulk crystals in HSE06, plus any spin–orbit shift from r²SCAN in VASP, lined up by the atoms' potentials in each slab's middle, and followed to the interface along any field there.", "check_against_measurements": {"summary": "The valence offsets were compared with published measurements on 103 pairs, whatever face was measured, and the conduction offsets on 40, many of them derived from measured gaps. They were 0.91 and 0.93 eV off (root mean square). Half of the valence offsets were within 0.38 eV, but 19 missed by over 1 eV, and the worst by 3.9 eV. Sorted afterwards, those with a face that is said to be made neutral by a partly filled plane, or with a warning of a field, did no better than predicting no change, and those with a gap of over 6 eV were about 1.2 eV off. The work and the dipole are unchecked. About a fifth of the library was added after this comparison: most of its magnets, ordered alloys and semimetals, every crystal of over 24 atoms, and those with Pr, Nd or a noble gas.", "properties": {"valence offset": {"bar": "missed, with a mean error in a change of 0.92 eV, against a bar of 0.35 and 1.76 for predicting no change", "least_change_taken_as_resolved": "0.95 eV"}, "conduction offset": {"bar": "missed, with a mean error in a change of 0.70 eV, against a bar of 0.35 and 1.42 for predicting no change", "least_change_taken_as_resolved": "0.95 eV"}}}, "known_limit": "Our DFT code often warns that a k-mesh, which is shifted off Γ, lacks the crystal's symmetry. For 107 bulk crystals with that warning, the HSE06 gaps were within 0.1 eV of VASP's. Its effect on the slabs is untested.", "warnings": ["Spin–orbit coupling may close or invert GeTe's gap, which these edges don't allow for, so they may be out by a few tenths of an eV.", "Spin–orbit coupling may close or invert SnSb₂Te₄'s gap, which these edges don't allow for, so they may be out by a few tenths of an eV.", "Nothing tests how far the two crystals would react in time, or whether this interface could be grown. Other faces, endings or oxygen contents can give very different values."], "caution": "Some of these results are doubtful; see the notes after them.", "substrate": {"formula": "GeTe", "space_group": "Fm-3m", "lattice_lengths_A": [5.945, 5.945, 5.945], "face": "(111)", "cells_in_the_ending": 2, "outer_planes_before_relaxing": "Ge, Te₂ at 1.7 Å", "on_the_relaxed_bare_face": "each element's outermost atom lies at a depth of 0.0 Å for Ge and 1.3 Å for Te", "hse06_gap_eV": 0.28, "r2scan_rvv10_gap_without_spin_orbit_coupling_eV": 0.12, "spin_orbit_coupling_included": true, "bare_ionisation_energy_eV": 4.44, "bare_electron_affinity_eV": 4.16}, "film": {"formula": "SnSb2Te4", "space_group": "R-3m", "lattice_lengths_A": [4.333, 4.333, 42.31], "face": "(0001)", "cells_in_the_ending": 1, "outer_planes_before_relaxing": "Te, Sb at 1.7 Å", "on_the_relaxed_bare_face": "each element's outermost atom lies at a depth of 0.0 Å for Te, 1.7 Å for Sb and 5.7 Å for Sn", "note": "The lattice lengths are the unstrained crystal's, and the bare levels the strained film's.", "hse06_gap_eV": 0.22, "r2scan_rvv10_gap_without_spin_orbit_coupling_eV": 0.43, "spin_orbit_coupling_included": true, "bare_ionisation_energy_eV": 4.65, "bare_electron_affinity_eV": 4.43}, "fit": "2 cells of SnSb₂Te₄(0001) on 2 of GeTe(111), with [1-210] along [10-1], in 30.6 Å² and 56 atoms; the film is strained by −3.0% and −3.0% in the plane and +3.6% along its normal", "values": {"valence_offset_eV": -0.34, "conduction_offset_eV": -0.4, "work_of_separation_J_per_m2": 0.49, "shortest_distance_across_A": 3.14, "interface_dipole_eV": -0.13, "alignment": "a broken gap (type III), with the lower conduction edge in SnSb₂Te₄ and the higher valence edge in GeTe"}, "standard_errors": {}, "definitions": {"valence_offset_eV": "The film's valence edge less the substrate's.", "conduction_offset_eV": "The film's conduction edge less the substrate's.", "work_of_separation_J_per_m2": "The energy to part the interface into two relaxed slabs, with the film still strained.", "shortest_distance_across_A": "The shortest distance between an atom of the substrate and one of the film.", "interface_dipole_eV": "How far joining raises the film's levels against the substrate's, from where a common vacuum level puts them."}, "search": ["the learned potential PET-MAD, with D3's dispersion, relaxed 32 placings, and has a work of separation of 0.50 J/m² for this one", "GeTe(111) is made neutral by a partly filled outer plane, and ends, before relaxing and in 2 cells of its face, in Ge, Te₂ at 1.7 Å", "SnSb₂Te₄ ends, before relaxing and in one cell of its face, in Te, Sb at 1.7 Å"], "other_endings": [], "bonding": "shortest distance across 3.14 Å (Te–Ge, the film's atom first); contacts within 1.17 times their covalent radii and 0.7 Å of both atoms' shortest: none", "structure": {"cell_A": [[4.204, 0.0, 0.0], [0.0, 7.281, 0.0], [0.0, 0.0, 64.8]], "symbols": "Ge Te Te Ge Ge Te Te Ge Ge Te Te Ge Ge Te Te Ge Ge Te Te Ge Ge Te Te Ge Ge Te Te Ge Te Sb Te Sn Te Sb Te Te Sb Te Sn Te Sb Te Te Sb Te Sn Te Sb Te Te Sb Te Sn Te Sb Te", "substrate_atoms": 28, "positions_from_the_learned_potential_A": [[2.12, 6.06, 6.59], [0.01, 4.82, 7.96], [2.11, 1.15, 7.98], [0.01, 0.04, 9.51], [2.11, 3.71, 10.03], [2.1, 6.01, 11.58], [0.0, 2.41, 11.49], [2.1, 1.21, 13.26], [4.2, 4.85, 13.26], [0.0, 7.28, 14.98], [2.1, 3.64, 14.98], [0.0, 2.43, 16.69], [2.1, 6.07, 16.69], [2.1, 1.21, 18.41], [4.2, 4.85, 18.41], [2.1, 3.64, 20.12], [0.0, 7.28, 20.12], [0.0, 2.43, 21.84], [2.1, 6.07, 21.84], [0.0, 4.85, 23.56], [2.1, 1.21, 23.56], [2.09, 3.69, 25.21], [4.19, 0.01, 25.27], [2.14, 5.98, 26.8], [4.19, 2.4, 27.27], [4.18, 4.92, 28.76], [2.08, 1.25, 28.79], [2.11, 3.62, 30.18], [2.06, 1.34, 58.21], [4.16, 2.56, 56.49], [4.16, 0.13, 54.46], [2.06, 1.34, 52.51], [4.16, 2.55, 50.56], [4.16, 0.13, 48.53], [2.06, 1.34, 46.81], [4.17, 2.55, 43.61], [4.16, 0.13, 41.89], [2.06, 1.34, 39.86], [4.16, 2.55, 37.91], [4.16, 0.12, 35.93], [2.08, 1.33, 34.0], [2.06, 6.22, 32.17], [4.17, 4.98, 58.21], [2.06, 6.2, 56.49], [2.06, 3.77, 54.46], [4.16, 4.98, 52.51], [2.06, 6.19, 50.56], [2.05, 3.77, 48.53], [4.16, 4.98, 46.81], [2.06, 6.19, 43.61], [2.06, 3.77, 41.89], [4.16, 4.98, 39.86], [2.06, 6.19, 37.91], [2.06, 3.77, 35.96], [4.17, 4.98, 33.86], [4.16, 2.54, 32.19]], "relaxed_positions_A": [[2.12, 6.06, 6.59], [0.01, 4.82, 7.96], [2.11, 1.15, 7.98], [0.01, 0.04, 9.51], [2.11, 3.71, 10.03], [2.1, 6.01, 11.58], [0.0, 2.41, 11.49], [2.1, 1.21, 13.26], [4.2, 4.85, 13.26], [0.0, 7.28, 14.98], [2.1, 3.64, 14.98], [0.0, 2.43, 16.69], [2.1, 6.07, 16.69], [2.1, 1.21, 18.41], [4.2, 4.85, 18.41], [2.1, 3.64, 20.12], [0.0, 7.28, 20.12], [0.0, 2.43, 21.84], [2.1, 6.07, 21.84], [0.0, 4.85, 23.56], [2.1, 1.21, 23.56], [2.1, 3.68, 25.25], [4.2, 0.04, 25.29], [2.1, 6.03, 26.77], [4.2, 2.41, 27.21], [4.19, 4.94, 28.72], [2.1, 1.26, 28.77], [2.09, 3.65, 30.07], [2.08, 1.34, 58.14], [4.19, 2.56, 56.41], [4.18, 0.12, 54.38], [2.08, 1.34, 52.44], [4.18, 2.55, 50.48], [4.18, 0.12, 48.45], [2.08, 1.33, 46.73], [4.19, 2.55, 43.53], [4.18, 0.12, 41.81], [2.08, 1.34, 39.78], [4.18, 2.55, 37.83], [4.18, 0.11, 35.9], [2.08, 1.3, 33.88], [2.08, 6.19, 32.11], [4.19, 4.98, 58.14], [2.08, 6.2, 56.41], [2.08, 3.76, 54.38], [4.18, 4.98, 52.44], [2.08, 6.19, 50.48], [2.08, 3.76, 48.45], [4.18, 4.97, 46.73], [2.08, 6.19, 43.53], [2.08, 3.76, 41.81], [4.18, 4.98, 39.78], [2.08, 6.19, 37.83], [2.08, 3.76, 35.89], [4.18, 4.95, 33.82], [4.19, 2.52, 32.12]], "largest_force_eV_per_A": 0.068}, "notes_on_the_results": {"warnings": ["GeTe's bare levels, and so the dipole, are those of its partly filled plane, and may be far from a real surface's. So may the line-up, where the crystals hardly bond.", "The gap is broken only by edges that were corrected afterwards, with no charge allowed to follow."]}, "run_times": ["structure search with the learned potential PET-MAD and D3 (56 atoms): 102 s on 16 vCPUs (AMD EPYC).", "r²SCAN+rVV10 potentials and edges of a bulk crystal in our DFT code, 2 runs (2 to 7 atoms): 3 to 6 s each on 16 vCPUs (AMD EPYC).", "HSE06 band edges of a bulk crystal in our DFT code, 2 runs (2 to 7 atoms): 5 to 11 s each on 16 vCPUs (AMD EPYC).", "r²SCAN+rVV10 relaxation of a slab in our DFT code, 3 runs (28 to 56 atoms): 25 to 149 s each on 16 vCPUs (AMD EPYC).", "r²SCAN+rVV10 single point of a slab in our DFT code, 3 runs (28 to 56 atoms): 24 to 101 s each on 16 vCPUs (AMD EPYC)."]}